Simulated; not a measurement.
{"series": "Wet etching of SiF₃–OSiH₃ by HF", "what_changes": "the number of explicit waters", "about": "These values are gathered from the members' own records, and the series may have further members that aren't given here. A pair of members is compared in the methods that have both. The methods disagree on it if two put it in opposite orders, each by more than any stated margin, and it's otherwise too close to tell if one is within that margin. Signs are counted likewise. A percentage is null where the mean size is within the margin. Agreement between methods doesn't show that they're right.", "quantities": [{"quantity": "the free-energy barrier at 25 °C, in kJ/mol, as the largest rise from the separate reactants, their complex or an intermediate", "methods_and_checks": ["Each cluster is a free molecule, whose name gives the bond that breaks after a dash, or as atoms 1 and 2 of its SMILES, and one step's rate isn't a film's etch rate. The functionals' values are def2-TZVPD single points by PySCF 2.15.1, in SMD water unless another continuum is named, on B3LYP-D4's structures, which a learned potential proposed, and with B3LYP-D4's vibrations. Any CCSD(T) is Psi4 1.11's DLPNO, with MP2's correction to the basis limit and ωB97M-V's solvation. The separate reactants are the cluster alone, and the etchant with its waters, each at 1 mol/L but for water, which is pure. Every method's barrier is along the path whose top is the lowest found by ωB97M-V, though it may start from a minimum beside that path, and every method's highest free energy is on that same path, which needn't be the lowest by the other methods. These calculations missed their check against measurements. ωB97M-V's barriers are 13 kJ/mol (17%) off on average for molecules in water, and order 49 of 53 clearly different pairs rightly, but its differences are about as far off as the measured ones are large. Against films' etch rates it's 27 kJ/mol (30%) off for Si, Ge and their compounds, and 44 (54%) too low for metals' oxides. It orders only 24 of 35 clear pairs of films rightly, and wrongly makes nitride faster than silica in dilute HF, and Ge slower than Si in H₂O₂."], "members": [{"member": "no further water molecules", "note": "Associative.", "ωB97M-V": 102.0, "PBE0-D3(BJ)": 101.4, "r²SCAN-D4": 92.6, "LC-ωPBE-D3(BJ)": 102.2, "CCSD(T)": 114.6, "ωB97M-V in C-PCM": 105.7}, {"member": "1 further water molecule", "note": "Associative. Its record lists a doubt.", "ωB97M-V": 58.4, "PBE0-D3(BJ)": 66.2, "r²SCAN-D4": 55.9, "LC-ωPBE-D3(BJ)": 63.7, "CCSD(T)": 68.1, "ωB97M-V in C-PCM": 82.8}, {"member": "2 further water molecules", "note": "Associative.", "ωB97M-V": 42.5, "PBE0-D3(BJ)": 53.2, "r²SCAN-D4": 37.2, "LC-ωPBE-D3(BJ)": 49.5, "CCSD(T)": 58.5, "ωB97M-V in C-PCM": 59.1}, {"member": "3 further water molecules", "note": "Associative.", "ωB97M-V": 33.7, "PBE0-D3(BJ)": 37.6, "r²SCAN-D4": 28.6, "LC-ωPBE-D3(BJ)": 37.8, "CCSD(T)": 44.5, "ωB97M-V in C-PCM": 44.2}, {"member": "4 further water molecules", "note": "Associative.", "ωB97M-V": 26.6, "PBE0-D3(BJ)": 28.4, "r²SCAN-D4": 25.5, "LC-ωPBE-D3(BJ)": 27.9, "CCSD(T)": 30.0, "ωB97M-V in C-PCM": 35.2}, {"member": "6 further water molecules", "note": "Associative. Its record lists a doubt.", "ωB97M-V": 31.9, "PBE0-D3(BJ)": 34.6, "r²SCAN-D4": 26.3, "LC-ωPBE-D3(BJ)": 34.1, "ωB97M-V in C-PCM": 47.8}], "agreement": {"margin": 4.0, "all methods": {"on_each_member's_sign": {"agree": 6, "disagree": 0}, "on_each_pair's_order": {"agree": 12, "disagree": 0, "too_close_to_tell": 3}}, "PBE0-D3(BJ) against ωB97M-V": {"on_each_member's_sign": {"agree": 6, "disagree": 0}, "on_each_pair's_order": {"agree": 14, "disagree": 0, "too_close_to_tell": 1}, "mean_difference": 4.38, "mean_absolute_difference_as_percent_of_the_mean_size": 9.3, "mean_absolute_difference_in_changes_between_members_as_percent_of_their_mean_size": 16.3}, "r²SCAN-D4 against ωB97M-V": {"on_each_member's_sign": {"agree": 6, "disagree": 0}, "on_each_pair's_order": {"agree": 12, "disagree": 0, "too_close_to_tell": 3}, "mean_difference": -4.83, "mean_absolute_difference_as_percent_of_the_mean_size": 9.8, "mean_absolute_difference_in_changes_between_members_as_percent_of_their_mean_size": 11.0}, "LC-ωPBE-D3(BJ) against ωB97M-V": {"on_each_member's_sign": {"agree": 6, "disagree": 0}, "on_each_pair's_order": {"agree": 14, "disagree": 0, "too_close_to_tell": 1}, "mean_difference": 3.35, "mean_absolute_difference_as_percent_of_the_mean_size": 6.8, "mean_absolute_difference_in_changes_between_members_as_percent_of_their_mean_size": 10.3}, "ωB97M-V in C-PCM against ωB97M-V": {"on_each_member's_sign": {"agree": 6, "disagree": 0}, "on_each_pair's_order": {"agree": 14, "disagree": 0, "too_close_to_tell": 1}, "mean_difference": 13.3, "mean_absolute_difference_as_percent_of_the_mean_size": 27.0, "mean_absolute_difference_in_changes_between_members_as_percent_of_their_mean_size": 28.6}, "CCSD(T) against ωB97M-V": {"on_each_member's_sign": {"agree": 5, "disagree": 0}, "on_each_pair's_order": {"agree": 10, "disagree": 0}, "mean_difference": 10.5, "mean_absolute_difference_as_percent_of_the_mean_size": 19.9, "mean_absolute_difference_in_changes_between_members_as_percent_of_their_mean_size": 16.0}}}, {"quantity": "the path's highest free energy above the separate reactants at 25 °C, in kJ/mol", "methods_and_checks": ["Each cluster is a free molecule, whose name gives the bond that breaks after a dash, or as atoms 1 and 2 of its SMILES, and one step's rate isn't a film's etch rate. The functionals' values are def2-TZVPD single points by PySCF 2.15.1, in SMD water unless another continuum is named, on B3LYP-D4's structures, which a learned potential proposed, and with B3LYP-D4's vibrations. Any CCSD(T) is Psi4 1.11's DLPNO, with MP2's correction to the basis limit and ωB97M-V's solvation. The separate reactants are the cluster alone, and the etchant with its waters, each at 1 mol/L but for water, which is pure. Every method's barrier is along the path whose top is the lowest found by ωB97M-V, though it may start from a minimum beside that path, and every method's highest free energy is on that same path, which needn't be the lowest by the other methods. These calculations missed their check against measurements. ωB97M-V's barriers are 13 kJ/mol (17%) off on average for molecules in water, and order 49 of 53 clearly different pairs rightly, but its differences are about as far off as the measured ones are large. Against films' etch rates it's 27 kJ/mol (30%) off for Si, Ge and their compounds, and 44 (54%) too low for metals' oxides. It orders only 24 of 35 clear pairs of films rightly, and wrongly makes nitride faster than silica in dilute HF, and Ge slower than Si in H₂O₂."], "members": [{"member": "no further water molecules", "ωB97M-V": 102.0, "PBE0-D3(BJ)": 101.4, "r²SCAN-D4": 92.6, "LC-ωPBE-D3(BJ)": 102.2, "CCSD(T)": 114.6, "ωB97M-V in C-PCM": 105.7}, {"member": "1 further water molecule", "ωB97M-V": 58.4, "PBE0-D3(BJ)": 66.2, "r²SCAN-D4": 55.9, "LC-ωPBE-D3(BJ)": 63.7, "CCSD(T)": 68.1, "ωB97M-V in C-PCM": 82.8}, {"member": "2 further water molecules", "ωB97M-V": 42.5, "PBE0-D3(BJ)": 53.2, "r²SCAN-D4": 37.2, "LC-ωPBE-D3(BJ)": 49.5, "CCSD(T)": 58.5, "ωB97M-V in C-PCM": 59.1}, {"member": "3 further water molecules", "ωB97M-V": 33.7, "PBE0-D3(BJ)": 37.6, "r²SCAN-D4": 26.2, "LC-ωPBE-D3(BJ)": 37.8, "CCSD(T)": 44.5, "ωB97M-V in C-PCM": 44.2}, {"member": "4 further water molecules", "ωB97M-V": 25.5, "PBE0-D3(BJ)": 28.4, "r²SCAN-D4": 21.2, "LC-ωPBE-D3(BJ)": 27.2, "CCSD(T)": 30.0, "ωB97M-V in C-PCM": 35.2}, {"member": "6 further water molecules", "ωB97M-V": 31.9, "PBE0-D3(BJ)": 34.6, "r²SCAN-D4": 26.3, "LC-ωPBE-D3(BJ)": 34.1, "ωB97M-V in C-PCM": 47.8}], "agreement": {"margin": 4.0, "all methods": {"on_each_member's_sign": {"agree": 6, "disagree": 0}, "on_each_pair's_order": {"agree": 14, "disagree": 0, "too_close_to_tell": 1}}, "PBE0-D3(BJ) against ωB97M-V": {"on_each_member's_sign": {"agree": 6, "disagree": 0}, "on_each_pair's_order": {"agree": 14, "disagree": 0, "too_close_to_tell": 1}, "mean_difference": 4.57, "mean_absolute_difference_as_percent_of_the_mean_size": 9.7, "mean_absolute_difference_in_changes_between_members_as_percent_of_their_mean_size": 15.5}, "r²SCAN-D4 against ωB97M-V": {"on_each_member's_sign": {"agree": 6, "disagree": 0}, "on_each_pair's_order": {"agree": 14, "disagree": 0, "too_close_to_tell": 1}, "mean_difference": -5.77, "mean_absolute_difference_as_percent_of_the_mean_size": 11.8, "mean_absolute_difference_in_changes_between_members_as_percent_of_their_mean_size": 9.4}, "LC-ωPBE-D3(BJ) against ωB97M-V": {"on_each_member's_sign": {"agree": 6, "disagree": 0}, "on_each_pair's_order": {"agree": 14, "disagree": 0, "too_close_to_tell": 1}, "mean_difference": 3.42, "mean_absolute_difference_as_percent_of_the_mean_size": 7.0, "mean_absolute_difference_in_changes_between_members_as_percent_of_their_mean_size": 9.9}, "ωB97M-V in C-PCM against ωB97M-V": {"on_each_member's_sign": {"agree": 6, "disagree": 0}, "on_each_pair's_order": {"agree": 14, "disagree": 0, "too_close_to_tell": 1}, "mean_difference": 13.5, "mean_absolute_difference_as_percent_of_the_mean_size": 27.5, "mean_absolute_difference_in_changes_between_members_as_percent_of_their_mean_size": 27.5}, "CCSD(T) against ωB97M-V": {"on_each_member's_sign": {"agree": 5, "disagree": 0}, "on_each_pair's_order": {"agree": 10, "disagree": 0}, "mean_difference": 10.7, "mean_absolute_difference_as_percent_of_the_mean_size": 20.5, "mean_absolute_difference_in_changes_between_members_as_percent_of_their_mean_size": 14.6}}}]}